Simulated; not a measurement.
{"formula": "NaBa4P3O", "space_group": "I4/mcm", "property": "orbital make-up of the electronic states", "method": {"name": "r²SCAN+rVV10, with Löwdin's projections of the states", "program": "our DFT code", "known_error": "In our tests on 61 crystals, our DFT code and VASP agreed within 0.05 eV on a centre and 1 point on a share nine times in ten, but another choice of orbitals often changes a share by 10 to 60% of itself, and typically moves a centre by 0.1 eV, or by 0.3 for an early metal's d and 0.7 for a metal's p."}, "notes": ["Our DFT code projects the states on free atoms' orbitals, made orthogonal by Löwdin's method, and our own script averages over energy, so counts and shares are approximate.", "A shell's centre is the mean energy of the middle 80% of its filled states, over all its element's atoms, and its marks are the means around their 10% and 90% points. Its count includes its share of the bonds, so a formally empty shell has one too.", "What a shell has below the lowest energy that is counted, as in the 2s bands of N, O and F, is left out, so its count can be short.", "Energies are from the valence-band top, and states are counted down to −12 eV, or −17 for Ba 5p. A shell may have gaps between its marks, so its centre is a mean and needn't be a level. Weight in a distant band can pull a mark far out, and the centre too.", "The shares of the highest filled and the lowest empty state are means over any states that are degenerate with them. Those within 0.3 eV can differ, since a flatter band nearby can outweigh that state.", "The rest of the states lies in shells that aren't named, such as most elements' outer s, or in no orbital, as between the atoms. Most metals' empty p shells aren't projected on, so their neighbours' counts and shares take in part of that weight.", "The empty d shell of Ba is projected on for the shares, and not for the counts.", "The d shell of Ba is wide enough to take in part of the neighbours' states, so its weight in the filled states can be too high.", "These states are calculated without spin–orbit coupling, which would split Ba 5p.", "The remaining notes are on the crystal's structure and ground state.", "The gap in r²SCAN+rVV10 is typically 20 to 30% too narrow, by our tests."], "values": {"filled_shells": {"Ba 5p": {"electrons_per_atom": 5.9, "centre_eV": -12.87, "lower_mark_eV": -13.5, "upper_mark_eV": -12.0}, "P 3p": {"electrons_per_atom": 4.5, "centre_eV": -1.46, "lower_mark_eV": -3.1, "upper_mark_eV": -0.3}, "O 2p": {"electrons_per_atom": 5.2, "centre_eV": -2.62, "lower_mark_eV": -3.0, "upper_mark_eV": -2.2}}, "shares_within_0.3_eV_of_the_valence_band_top_percent": {"P 3p": 76, "Ba 5d": 15, "O 2p": 2, "the rest": 7}, "shares_within_0.3_eV_of_the_conduction_band_bottom_percent": {"Ba 5d": 57, "P 3p": 13, "O 2p": 2, "the rest": 28}, "shares_of_the_highest_filled_state_percent": {"P 3p": 79, "Ba 5d": 18, "the rest": 3}, "shares_of_the_lowest_empty_state_percent": {"Ba 5d": 60, "P 3p": 3, "O 2p": 2, "the rest": 35}}, "structure": {"cell": {"a": 7.976, "c": 15.835}, "sites": [["Na", "4c", 0, 0, 0], ["Ba", "16l", 0.1733, 0.6733, 0.149], ["P", "4a", 0, 0, 0.25], ["P", "8h", 0.3987, 0.8987, 0], ["O", "4b", 0, 0.5, 0.25]], "relaxed_in": "r²SCAN+rVV10", "starting_structure": "a guess, made by putting other elements into a known structure and scaling its cell"}, "ground_state": {"method": "r²SCAN+rVV10", "program": "our DFT code", "energy_above_hull_meV_per_atom": 11, "magnetic_order": "none"}, "notes_on_the_results": {"notes": ["The highest energy at which Ba 5p holds most of the states is −12.03 eV, and the next band begins 1.20 eV above that."]}, "run_times": {"this_property": ["Our DFT code, r²SCAN+rVV10 single point with density of states, 2 runs (18 atoms, 4×4×4 k-mesh, 8×8×8 k-mesh for the density of states): 42 to 44 s each on 16 vCPUs (Intel Xeon).", "Of these, the runs added for the analysis of the shells (methods run: r²SCAN+rVV10) used 12 vCPU-minutes.", "Of these, the runs added for the analysis of the band edges (methods run: r²SCAN+rVV10) used 11 vCPU-minutes.", "A calculation may also rest on runs that weren't added for it."]}}